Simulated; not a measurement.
{"series": "Wet etching by water, helped by HF, with 3 further water molecules: Si(SiH₃)–SiH₃, with OH or F on the centre", "what_changes": "the number of F groups on the centre", "about": "These values are gathered from the members' own records, and the series may have further members that aren't given here. A pair of members is compared in the methods that have both. The methods disagree on it if two put it in opposite orders, each by more than any stated margin, and it's otherwise too close to tell if one is within that margin. Signs are counted likewise. A percentage is null where the mean size is within the margin. Agreement between methods doesn't show that they're right.", "quantities": [{"quantity": "the free-energy barrier at 25 °C, in kJ/mol, as the largest rise from the separate reactants, their complex or an intermediate", "methods_and_checks": ["Each cluster is a free molecule, whose name gives the bond that breaks after a dash, or as atoms 1 and 2 of its SMILES, and one step's rate isn't a film's etch rate. The functionals' values are def2-TZVPD single points by PySCF 2.15.1, in SMD water unless another continuum is named, on B3LYP-D4's structures, which a learned potential proposed, and with B3LYP-D4's vibrations. Any CCSD(T) is Psi4 1.11's DLPNO, with MP2's correction to the basis limit and ωB97M-V's solvation. The separate reactants are the cluster alone, and the etchant with its waters, each at 1 mol/L but for water, which is pure. Every method's barrier is along the path whose top is the lowest found by ωB97M-V, though it may start from a minimum beside that path, and every method's highest free energy is on that same path, which needn't be the lowest by the other methods. These calculations missed their check against measurements. ωB97M-V's barriers are 13 kJ/mol (17%) off on average for molecules in water, and order 49 of 53 clearly different pairs rightly, but its differences are about as far off as the measured ones are large. Against films' etch rates it's 27 kJ/mol (30%) off for Si, Ge and their compounds, and 44 (54%) too low for metals' oxides. It orders only 24 of 35 clear pairs of films rightly, and wrongly makes nitride faster than silica in dilute HF, and Ge slower than Si in H₂O₂.", "Water's own path also runs in such a bath, so a barrier above water's doesn't mean that this etchant slows the step."], "members": [{"member": "Si(SiH₃)(OH)₂–SiH₃", "note": "Direct.", "ωB97M-V": 99.2, "PBE0-D3(BJ)": 95.5, "r²SCAN-D4": 90.5, "LC-ωPBE-D3(BJ)": 113.3, "CCSD(T)": 112.9, "ωB97M-V in C-PCM": 112.5}, {"member": "Si(SiH₃)F₂–SiH₃", "note": "Associative.", "ωB97M-V": 95.5, "PBE0-D3(BJ)": 95.4, "r²SCAN-D4": 89.5, "LC-ωPBE-D3(BJ)": 109.9, "CCSD(T)": 111.1, "ωB97M-V in C-PCM": 113.5}], "agreement": {"margin": 4.0, "all methods": {"on_each_member's_sign": {"agree": 2, "disagree": 0}, "on_each_pair's_order": {"agree": 0, "disagree": 0, "too_close_to_tell": 1}}, "PBE0-D3(BJ) against ωB97M-V": {"on_each_member's_sign": {"agree": 2, "disagree": 0}, "on_each_pair's_order": {"agree": 0, "disagree": 0, "too_close_to_tell": 1}, "mean_difference": -1.9, "mean_absolute_difference_as_percent_of_the_mean_size": 2.0, "mean_absolute_difference_in_changes_between_members_as_percent_of_their_mean_size": null}, "r²SCAN-D4 against ωB97M-V": {"on_each_member's_sign": {"agree": 2, "disagree": 0}, "on_each_pair's_order": {"agree": 0, "disagree": 0, "too_close_to_tell": 1}, "mean_difference": -7.35, "mean_absolute_difference_as_percent_of_the_mean_size": 7.6, "mean_absolute_difference_in_changes_between_members_as_percent_of_their_mean_size": null}, "LC-ωPBE-D3(BJ) against ωB97M-V": {"on_each_member's_sign": {"agree": 2, "disagree": 0}, "on_each_pair's_order": {"agree": 0, "disagree": 0, "too_close_to_tell": 1}, "mean_difference": 14.2, "mean_absolute_difference_as_percent_of_the_mean_size": 14.6, "mean_absolute_difference_in_changes_between_members_as_percent_of_their_mean_size": null}, "CCSD(T) against ωB97M-V": {"on_each_member's_sign": {"agree": 2, "disagree": 0}, "on_each_pair's_order": {"agree": 0, "disagree": 0, "too_close_to_tell": 1}, "mean_difference": 14.6, "mean_absolute_difference_as_percent_of_the_mean_size": 15.0, "mean_absolute_difference_in_changes_between_members_as_percent_of_their_mean_size": null}, "ωB97M-V in C-PCM against ωB97M-V": {"on_each_member's_sign": {"agree": 2, "disagree": 0}, "on_each_pair's_order": {"agree": 0, "disagree": 0, "too_close_to_tell": 1}, "mean_difference": 15.6, "mean_absolute_difference_as_percent_of_the_mean_size": 16.1, "mean_absolute_difference_in_changes_between_members_as_percent_of_their_mean_size": null}}}, {"quantity": "the path's highest free energy above the separate reactants at 25 °C, in kJ/mol", "methods_and_checks": ["Each cluster is a free molecule, whose name gives the bond that breaks after a dash, or as atoms 1 and 2 of its SMILES, and one step's rate isn't a film's etch rate. The functionals' values are def2-TZVPD single points by PySCF 2.15.1, in SMD water unless another continuum is named, on B3LYP-D4's structures, which a learned potential proposed, and with B3LYP-D4's vibrations. Any CCSD(T) is Psi4 1.11's DLPNO, with MP2's correction to the basis limit and ωB97M-V's solvation. The separate reactants are the cluster alone, and the etchant with its waters, each at 1 mol/L but for water, which is pure. Every method's barrier is along the path whose top is the lowest found by ωB97M-V, though it may start from a minimum beside that path, and every method's highest free energy is on that same path, which needn't be the lowest by the other methods. These calculations missed their check against measurements. ωB97M-V's barriers are 13 kJ/mol (17%) off on average for molecules in water, and order 49 of 53 clearly different pairs rightly, but its differences are about as far off as the measured ones are large. Against films' etch rates it's 27 kJ/mol (30%) off for Si, Ge and their compounds, and 44 (54%) too low for metals' oxides. It orders only 24 of 35 clear pairs of films rightly, and wrongly makes nitride faster than silica in dilute HF, and Ge slower than Si in H₂O₂.", "Water's own path also runs in such a bath, so a barrier above water's doesn't mean that this etchant slows the step."], "members": [{"member": "Si(SiH₃)(OH)₂–SiH₃", "ωB97M-V": 99.2, "PBE0-D3(BJ)": 95.5, "r²SCAN-D4": 90.5, "LC-ωPBE-D3(BJ)": 113.3, "CCSD(T)": 112.9, "ωB97M-V in C-PCM": 112.5}, {"member": "Si(SiH₃)F₂–SiH₃", "ωB97M-V": 95.5, "PBE0-D3(BJ)": 95.4, "r²SCAN-D4": 89.5, "LC-ωPBE-D3(BJ)": 109.9, "CCSD(T)": 111.1, "ωB97M-V in C-PCM": 113.5}], "agreement": {"margin": 4.0, "all methods": {"on_each_member's_sign": {"agree": 2, "disagree": 0}, "on_each_pair's_order": {"agree": 0, "disagree": 0, "too_close_to_tell": 1}}, "PBE0-D3(BJ) against ωB97M-V": {"on_each_member's_sign": {"agree": 2, "disagree": 0}, "on_each_pair's_order": {"agree": 0, "disagree": 0, "too_close_to_tell": 1}, "mean_difference": -1.9, "mean_absolute_difference_as_percent_of_the_mean_size": 2.0, "mean_absolute_difference_in_changes_between_members_as_percent_of_their_mean_size": null}, "r²SCAN-D4 against ωB97M-V": {"on_each_member's_sign": {"agree": 2, "disagree": 0}, "on_each_pair's_order": {"agree": 0, "disagree": 0, "too_close_to_tell": 1}, "mean_difference": -7.35, "mean_absolute_difference_as_percent_of_the_mean_size": 7.6, "mean_absolute_difference_in_changes_between_members_as_percent_of_their_mean_size": null}, "LC-ωPBE-D3(BJ) against ωB97M-V": {"on_each_member's_sign": {"agree": 2, "disagree": 0}, "on_each_pair's_order": {"agree": 0, "disagree": 0, "too_close_to_tell": 1}, "mean_difference": 14.2, "mean_absolute_difference_as_percent_of_the_mean_size": 14.6, "mean_absolute_difference_in_changes_between_members_as_percent_of_their_mean_size": null}, "CCSD(T) against ωB97M-V": {"on_each_member's_sign": {"agree": 2, "disagree": 0}, "on_each_pair's_order": {"agree": 0, "disagree": 0, "too_close_to_tell": 1}, "mean_difference": 14.6, "mean_absolute_difference_as_percent_of_the_mean_size": 15.0, "mean_absolute_difference_in_changes_between_members_as_percent_of_their_mean_size": null}, "ωB97M-V in C-PCM against ωB97M-V": {"on_each_member's_sign": {"agree": 2, "disagree": 0}, "on_each_pair's_order": {"agree": 0, "disagree": 0, "too_close_to_tell": 1}, "mean_difference": 15.6, "mean_absolute_difference_as_percent_of_the_mean_size": 16.1, "mean_absolute_difference_in_changes_between_members_as_percent_of_their_mean_size": null}}}]}